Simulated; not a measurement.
{"material": "Fm-3m Na₂S(110) on P2₁/c ZrO₂(11-1)", "family": "junctions of semiconductors and insulators", "design": {"substrate": "ZrO2", "film": "Na2S", "fit": 1}, "method": "One abrupt interface between two stoichiometric slabs in vacuum, at 0 K, with the film strained to the substrate. Indices are on the axes of each space group's standard setting. Each crystal was relaxed beforehand in r²SCAN+rVV10 in VASP. The learned potential PET-MAD ranked its faces and endings, and with D3 chose the arrangement, and but for magnetic metals and some other magnets set the film's thinning and inner displacements and each slab's far face, which DFT holds as they are. r²SCAN+rVV10 in our DFT code (PAW, 480 eV, dipole correction) relaxed up to 6 Å on each side of the interface, and the same atoms of each slab alone, for up to three pairs of endings. The values are those of the pair with the highest work of separation less the cost of its two cuts, which is the potential's less what the bare slabs gain in DFT. Band edges are those of the unstrained bulk crystals in HSE06, plus any spin–orbit shift from r²SCAN in VASP, lined up by the atoms' potentials in each slab's middle, and followed to the interface along any field there.", "check_against_measurements": {"summary": "The valence offsets were compared with published measurements on 103 pairs, whatever face was measured, and the conduction offsets on 40, many of them derived from measured gaps. They were 0.91 and 0.93 eV off (root mean square). Half of the valence offsets were within 0.38 eV, but 19 missed by over 1 eV, and the worst by 3.9 eV. Sorted afterwards, those with a face that is said to be made neutral by a partly filled plane, or with a warning of a field, did no better than predicting no change, and those with a gap of over 6 eV were about 1.2 eV off. The work and the dipole are unchecked. About a fifth of the library was added after this comparison: most of its magnets, ordered alloys and semimetals, every crystal of over 24 atoms, and those with Pr, Nd or a noble gas.", "properties": {"valence offset": {"bar": "missed, with a mean error in a change of 0.92 eV, against a bar of 0.35 and 1.76 for predicting no change", "least_change_taken_as_resolved": "0.95 eV"}, "conduction offset": {"bar": "missed, with a mean error in a change of 0.70 eV, against a bar of 0.35 and 1.42 for predicting no change", "least_change_taken_as_resolved": "0.95 eV"}}}, "known_limit": "Our DFT code often warns that a k-mesh, which is shifted off Γ, lacks the crystal's symmetry. For 107 bulk crystals with that warning, the HSE06 gaps were within 0.1 eV of VASP's. Its effect on the slabs is untested.", "warnings": ["Nothing tests how far the two crystals would react in time, or whether this interface could be grown. Other faces, endings or oxygen contents can give very different values."], "substrate": {"formula": "ZrO2", "space_group": "P2_1/c", "lattice_lengths_A": [5.141, 5.22, 5.318], "face": "(11-1)", "cells_in_the_ending": 1, "outer_planes_before_relaxing": "O, O₂ at 0.5 Å, Zr₂O at 1.0 Å, Zr₂O at 1.4 Å", "on_the_relaxed_bare_face": "each element's outermost atom lies at a depth of 0.0 Å for O and 0.9 Å for Zr", "hse06_gap_eV": 5.2, "r2scan_rvv10_gap_without_spin_orbit_coupling_eV": 4.13, "spin_orbit_coupling_included": true, "bare_ionisation_energy_eV": 7.84, "bare_electron_affinity_eV": 2.64}, "film": {"formula": "Na2S", "space_group": "Fm-3m", "lattice_lengths_A": [6.476, 6.476, 6.476], "face": "(110)", "cells_in_the_ending": 1, "outer_planes_before_relaxing": "Na₂S, Na₂S at 2.3 Å", "on_the_relaxed_bare_face": "each element's outermost atom lies at a depth of 0.0 Å for Na and 0.1 Å for S", "note": "The lattice lengths are the unstrained crystal's, and the bare levels the strained film's.", "hse06_gap_eV": 3.59, "r2scan_rvv10_gap_without_spin_orbit_coupling_eV": 3.07, "spin_orbit_coupling_included": false, "bare_ionisation_energy_eV": 5.41, "bare_electron_affinity_eV": 1.83}, "fit": "3 cells of Na₂S(110) on 2 of ZrO₂(11-1), with [001] along [101], in 89.0 Å² and 216 atoms; the film is strained by +4.7% and −4.5% in the plane and +0.3% along its normal", "values": {"valence_offset_eV": 1.38, "conduction_offset_eV": -0.23, "work_of_separation_J_per_m2": 0.64, "shortest_distance_across_A": 2.3, "interface_dipole_eV": -1.04, "alignment": "straddling (type I), with the lower conduction edge in Na₂S and the higher valence edge in Na₂S"}, "standard_errors": {}, "definitions": {"valence_offset_eV": "The film's valence edge less the substrate's.", "conduction_offset_eV": "The film's conduction edge less the substrate's.", "work_of_separation_J_per_m2": "The energy to part the interface into two relaxed slabs, with the film still strained.", "shortest_distance_across_A": "The shortest distance between an atom of the substrate and one of the film.", "interface_dipole_eV": "How far joining raises the film's levels against the substrate's, from where a common vacuum level puts them."}, "search": ["the learned potential PET-MAD, with D3's dispersion, relaxed 32 placings, and has a work of separation of 0.71 J/m² for this one", "ZrO₂ ends, before relaxing and in one cell of its face, in O, O₂ at 0.5 Å, Zr₂O at 1.0 Å, Zr₂O at 1.4 Å", "Na₂S ends, before relaxing and in one cell of its face, in Na₂S, Na₂S at 2.3 Å"], "other_endings": [], "bonding": "shortest distance across 2.30 Å (Na–O, the film's atom first); contacts within 1.17 times their covalent radii and 0.7 Å of both atoms' shortest: Na–O 10.1 per nm² at 2.30–2.69 Å, S–Zr 2.2 per nm² at 2.71–2.84 Å, Na–Zr 1.1 per nm² at 3.09 Å", "structure": {"cell_A": [[6.774, 0.0, 0.0], [-0.273, 13.133, 0.0], [0.0, 0.0, 50.4]], "symbols": "O O O Zr O Zr Zr O Zr O O O O O O Zr O Zr Zr O Zr O O O O O O Zr O Zr Zr O Zr O O O O O O Zr O Zr Zr O Zr O O O O O O Zr O Zr Zr O Zr O O O O O O Zr O Zr Zr O Zr O O O O O O Zr O Zr Zr O Zr O O O O O O Zr O Zr Zr O Zr O O O O O O Zr O Zr Zr O Zr O O O O O O Zr O Zr Zr O Zr O O O O O O Zr O Zr Zr O Zr O O O O O O Zr O Zr Zr O Zr O O O Na Na S Na Na S Na Na S Na Na S Na Na S Na Na S Na Na S Na Na S Na Na S Na Na S Na Na S Na Na S Na Na S Na Na S Na Na S Na Na S Na Na S Na Na S Na Na S Na Na S Na Na S Na Na S Na Na S Na Na S", "substrate_atoms": 144, "positions_from_the_learned_potential_A": [[4.4, 2.14, 7.22], [1.41, 1.27, 7.67], [6.15, 4.51, 7.76], [6.16, 2.23, 8.11], [6.01, 0.11, 8.15], [4.51, 5.89, 8.39], [1.16, 5.18, 8.67], [3.12, 4.3, 8.37], [3.01, 2.24, 8.65], [3.23, 0.07, 9.18], [1.01, 3.2, 9.37], [4.98, 2.36, 9.72], [4.26, 6.18, 10.36], [1.47, 5.46, 10.75], [2.77, 2.03, 10.94], [6.24, 6.39, 11.29], [6.05, 4.34, 11.44], [1.25, 3.4, 11.52], [4.73, 2.78, 11.71], [6.7, 1.85, 11.84], [2.96, 6.4, 11.98], [3.22, 4.19, 12.3], [4.5, 0.75, 12.49], [4.93, 6.53, 12.86], [1.03, 3.82, 13.55], [4.98, 3.03, 13.93], [2.74, 6.17, 14.12], [2.99, 3.96, 14.45], [2.79, 1.92, 14.6], [4.75, 1.02, 14.71], [1.48, 0.35, 14.87], [-0.09, 6.01, 14.98], [6.49, 3.98, 15.13], [-0.03, 1.76, 15.46], [4.5, 4.9, 15.65], [1.68, 4.11, 16.03], [4.55, 1.4, 16.72], [1.73, 0.62, 17.09], [6.26, 3.75, 17.28], [6.51, 1.54, 17.61], [2.79, 6.07, 17.77], [4.75, 5.17, 17.88], [1.48, 4.5, 18.04], [3.44, 3.6, 18.14], [3.24, 1.56, 18.3], [-0.03, 5.91, 18.63], [1.25, 2.48, 18.82], [5.2, 1.7, 19.2], [4.55, 5.55, 19.88], [1.72, 4.74, 20.29], [3.01, 1.34, 20.46], [6.49, 5.68, 20.79], [6.3, 3.66, 21.01], [1.5, 2.75, 21.09], [4.99, 2.09, 21.24], [0.16, 1.18, 21.3], [3.27, 5.69, 21.49], [3.47, 3.46, 21.87], [4.76, 0.07, 22.06], [5.2, 5.91, 22.42], [1.28, 3.05, 23.14], [5.22, 2.25, 23.52], [2.95, 5.47, 23.58], [3.19, 3.23, 24.11], [3.19, 1.16, 24.73], [5.14, 0.27, 24.22], [4.92, 6.32, 24.48], [0.23, 5.41, 24.74], [-0.02, 3.28, 24.79], [0.28, 0.97, 24.96], [4.75, 4.34, 24.97], [1.89, 3.5, 25.65], [0.88, 8.71, 7.22], [4.66, 7.84, 7.67], [2.62, 11.07, 7.76], [2.64, 8.8, 8.11], [2.48, 6.68, 8.15], [0.99, 12.46, 8.39], [4.41, 11.75, 8.67], [6.37, 10.86, 8.37], [6.26, 8.8, 8.65], [6.48, 6.64, 9.18], [4.26, 9.76, 9.37], [1.45, 8.93, 9.72], [0.74, 12.74, 10.36], [4.72, 12.02, 10.75], [6.02, 8.6, 10.94], [2.72, 12.96, 11.29], [2.53, 10.91, 11.44], [4.5, 9.97, 11.52], [1.21, 9.34, 11.71], [3.17, 8.42, 11.84], [6.21, 12.96, 11.98], [6.47, 10.76, 12.3], [0.97, 7.32, 12.49], [1.4, 13.1, 12.86], [4.28, 10.39, 13.55], [1.46, 9.6, 13.93], [5.99, 12.74, 14.12], [6.24, 10.52, 14.45], [6.04, 8.49, 14.6], [1.23, 7.58, 14.71], [4.73, 6.92, 14.87], [3.16, 12.58, 14.98], [2.96, 10.54, 15.13], [3.22, 8.33, 15.46], [0.97, 11.47, 15.65], [4.93, 10.68, 16.03], [1.03, 7.97, 16.72], [4.98, 7.18, 17.09], [2.74, 10.32, 17.28], [2.99, 8.1, 17.61], [6.04, 12.64, 17.77], [1.23, 11.73, 17.88], [4.73, 11.07, 18.04], [-0.09, 10.16, 18.14], [6.49, 8.13, 18.3], [3.22, 12.48, 18.63], [4.5, 9.05, 18.82], [1.68, 8.26, 19.2], [1.03, 12.12, 19.88], [4.96, 11.37, 20.25], [6.25, 7.89, 20.43], [3.0, 12.27, 20.75], [2.77, 10.25, 20.87], [4.74, 9.3, 20.96], [1.46, 8.69, 21.17], [3.42, 7.75, 21.29], [6.47, 12.28, 21.43], [-0.07, 10.07, 21.73], [1.25, 6.63, 21.96], [1.68, 12.53, 22.37], [4.5, 9.74, 22.92], [1.68, 8.94, 23.3], [6.27, 11.98, 23.55], [6.46, 9.83, 23.91], [6.33, 7.79, 24.07], [1.48, 6.88, 24.01], [1.49, 12.71, 24.32], [3.45, 11.88, 24.42], [3.28, 9.82, 24.47], [3.18, 7.65, 24.97], [1.27, 10.73, 25.1], [5.07, 9.79, 25.39], [3.55, 11.78, 43.18], [0.46, 11.74, 43.18], [2.24, 0.82, 43.1], [0.57, 0.83, 40.9], [3.9, 0.81, 40.9], [5.4, 11.76, 41.0], [3.73, 11.77, 38.64], [0.29, 11.75, 38.64], [2.24, 0.82, 38.64], [0.57, 0.83, 36.34], [3.91, 0.81, 36.34], [5.4, 11.76, 36.34], [3.73, 11.77, 34.05], [0.29, 11.75, 34.05], [2.24, 0.82, 34.05], [0.57, 0.83, 31.75], [3.91, 0.81, 31.75], [5.4, 11.76, 31.75], [3.63, 11.86, 29.48], [0.25, 11.82, 29.47], [2.24, 0.88, 29.5], [0.54, 0.9, 27.27], [3.81, 1.04, 27.19], [5.26, 12.11, 27.37], [3.74, 3.03, 43.18], [0.64, 2.98, 43.18], [2.14, 5.2, 43.1], [0.48, 5.2, 40.9], [3.81, 5.18, 40.9], [5.58, 3.01, 41.0], [3.91, 3.02, 38.64], [0.47, 3.0, 38.64], [2.15, 5.2, 38.64], [0.48, 5.21, 36.34], [3.82, 5.18, 36.34], [5.58, 3.01, 36.34], [3.91, 3.02, 34.05], [0.47, 3.0, 34.05], [2.15, 5.2, 34.05], [0.48, 5.21, 31.75], [3.82, 5.18, 31.75], [5.58, 3.01, 31.75], [3.97, 3.02, 29.53], [0.53, 3.0, 29.53], [2.17, 5.15, 29.5], [0.6, 5.15, 27.16], [3.76, 4.77, 27.12], [5.75, 2.95, 27.31], [3.64, 7.41, 43.18], [0.55, 7.36, 43.18], [2.05, 9.57, 43.1], [0.39, 9.58, 40.9], [3.72, 9.56, 40.9], [5.49, 7.38, 41.0], [3.82, 7.4, 38.64], [0.38, 7.37, 38.64], [2.06, 9.57, 38.64], [0.39, 9.58, 36.34], [3.72, 9.56, 36.34], [5.49, 7.38, 36.34], [3.82, 7.4, 34.05], [0.38, 7.37, 34.05], [2.06, 9.57, 34.05], [0.39, 9.58, 31.75], [3.72, 9.56, 31.75], [5.49, 7.38, 31.75], [3.79, 7.27, 29.42], [0.38, 7.34, 29.37], [2.03, 9.57, 29.37], [0.18, 9.91, 27.03], [4.15, 9.52, 27.5], [5.44, 7.05, 27.21]], "relaxed_positions_A": [[4.4, 2.14, 7.22], [1.41, 1.27, 7.67], [6.15, 4.51, 7.76], [6.16, 2.23, 8.11], [6.01, 0.11, 8.15], [4.51, 5.89, 8.39], [1.16, 5.18, 8.67], [3.12, 4.3, 8.37], [3.01, 2.24, 8.65], [3.23, 0.07, 9.18], [1.01, 3.2, 9.37], [4.98, 2.36, 9.72], [4.26, 6.18, 10.36], [1.47, 5.46, 10.75], [2.77, 2.03, 10.94], [6.24, 6.39, 11.29], [6.05, 4.34, 11.44], [1.25, 3.4, 11.52], [4.73, 2.78, 11.71], [6.7, 1.85, 11.84], [2.96, 6.4, 11.98], [3.22, 4.19, 12.3], [4.5, 0.75, 12.49], [4.93, 6.53, 12.86], [1.03, 3.82, 13.55], [4.98, 3.03, 13.93], [2.74, 6.17, 14.12], [2.99, 3.96, 14.45], [2.79, 1.92, 14.6], [4.75, 1.02, 14.71], [1.48, 0.35, 14.87], [-0.09, 6.01, 14.98], [6.49, 3.98, 15.13], [-0.03, 1.76, 15.46], [4.5, 4.9, 15.65], [1.68, 4.11, 16.03], [4.55, 1.4, 16.72], [1.73, 0.62, 17.09], [6.26, 3.75, 17.28], [6.51, 1.54, 17.61], [2.79, 6.07, 17.77], [4.75, 5.17, 17.88], [1.48, 4.5, 18.04], [3.44, 3.6, 18.14], [3.24, 1.56, 18.3], [-0.03, 5.91, 18.63], [1.25, 2.48, 18.82], [5.2, 1.7, 19.2], [4.55, 5.55, 19.88], [1.72, 4.74, 20.29], [3.01, 1.34, 20.46], [6.48, 5.68, 20.8], [6.3, 3.65, 21.0], [1.5, 2.75, 21.1], [4.99, 2.08, 21.26], [0.17, 1.18, 21.3], [3.26, 5.69, 21.49], [3.47, 3.46, 21.86], [4.76, 0.06, 22.06], [5.21, 5.9, 22.41], [1.27, 3.04, 23.14], [5.21, 2.24, 23.52], [2.95, 5.48, 23.58], [3.19, 3.23, 24.11], [3.19, 1.16, 24.73], [5.13, 0.27, 24.26], [4.92, 6.32, 24.49], [0.23, 5.42, 24.75], [-0.03, 3.28, 24.8], [0.28, 0.98, 24.95], [4.74, 4.33, 24.96], [1.9, 3.5, 25.64], [0.88, 8.71, 7.22], [4.66, 7.84, 7.67], [2.62, 11.07, 7.76], [2.64, 8.8, 8.11], [2.48, 6.68, 8.15], [0.99, 12.46, 8.39], [4.41, 11.75, 8.67], [6.37, 10.86, 8.37], [6.26, 8.8, 8.65], [6.48, 6.64, 9.18], [4.26, 9.76, 9.37], [1.45, 8.93, 9.72], [0.74, 12.74, 10.36], [4.72, 12.02, 10.75], [6.02, 8.6, 10.94], [2.72, 12.96, 11.29], [2.53, 10.91, 11.44], [4.5, 9.97, 11.52], [1.21, 9.34, 11.71], [3.17, 8.42, 11.84], [6.21, 12.96, 11.98], [6.47, 10.76, 12.3], [0.97, 7.32, 12.49], [1.4, 13.1, 12.86], [4.28, 10.39, 13.55], [1.46, 9.6, 13.93], [5.99, 12.74, 14.12], [6.24, 10.52, 14.45], [6.04, 8.49, 14.6], [1.23, 7.58, 14.71], [4.73, 6.92, 14.87], [3.16, 12.58, 14.98], [2.96, 10.54, 15.13], [3.22, 8.33, 15.46], [0.97, 11.47, 15.65], [4.93, 10.68, 16.03], [1.03, 7.97, 16.72], [4.98, 7.18, 17.09], [2.74, 10.32, 17.28], [2.99, 8.1, 17.61], [6.04, 12.64, 17.77], [1.23, 11.73, 17.88], [4.73, 11.07, 18.04], [-0.09, 10.16, 18.14], [6.49, 8.13, 18.3], [3.22, 12.48, 18.63], [4.5, 9.05, 18.82], [1.68, 8.26, 19.2], [1.03, 12.12, 19.88], [4.96, 11.37, 20.24], [6.25, 7.89, 20.43], [3.0, 12.27, 20.76], [2.77, 10.24, 20.87], [4.74, 9.3, 20.97], [1.46, 8.68, 21.18], [3.43, 7.75, 21.29], [6.47, 12.28, 21.44], [-0.07, 10.08, 21.72], [1.25, 6.63, 21.96], [1.68, 12.52, 22.37], [4.5, 9.75, 22.92], [1.68, 8.93, 23.3], [6.27, 11.99, 23.56], [6.45, 9.83, 23.92], [6.33, 7.78, 24.05], [1.47, 6.88, 24.02], [1.49, 12.7, 24.33], [3.44, 11.87, 24.4], [3.27, 9.82, 24.47], [3.17, 7.64, 24.98], [1.27, 10.73, 25.11], [5.07, 9.78, 25.39], [3.55, 11.8, 43.21], [0.45, 11.75, 43.21], [2.23, 0.83, 43.13], [0.57, 0.84, 40.93], [3.9, 0.82, 40.93], [5.39, 11.77, 41.03], [3.73, 11.79, 38.66], [0.29, 11.76, 38.66], [2.24, 0.83, 38.66], [0.57, 0.84, 36.37], [3.91, 0.82, 36.37], [5.4, 11.77, 36.37], [3.73, 11.79, 34.07], [0.29, 11.76, 34.07], [2.24, 0.83, 34.07], [0.57, 0.84, 31.78], [3.91, 0.82, 31.78], [5.4, 11.77, 31.78], [3.64, 11.87, 29.47], [0.22, 11.84, 29.48], [2.23, 0.88, 29.5], [0.55, 0.91, 27.27], [3.77, 1.1, 27.19], [5.23, 12.15, 27.29], [3.73, 3.04, 43.21], [0.64, 3.0, 43.21], [2.14, 5.21, 43.13], [0.48, 5.22, 40.93], [3.81, 5.2, 40.93], [5.58, 3.02, 41.03], [3.91, 3.03, 38.66], [0.47, 3.01, 38.66], [2.15, 5.21, 38.66], [0.48, 5.22, 36.37], [3.81, 5.2, 36.37], [5.58, 3.02, 36.37], [3.91, 3.03, 34.07], [0.47, 3.01, 34.07], [2.15, 5.21, 34.07], [0.48, 5.22, 31.78], [3.81, 5.2, 31.78], [5.58, 3.02, 31.78], [3.98, 3.03, 29.57], [0.53, 3.01, 29.56], [2.17, 5.16, 29.49], [0.63, 5.16, 27.16], [3.75, 4.77, 27.12], [5.76, 2.96, 27.31], [3.64, 7.42, 43.21], [0.55, 7.37, 43.21], [2.05, 9.59, 43.13], [0.39, 9.59, 40.93], [3.71, 9.57, 40.93], [5.49, 7.4, 41.03], [3.82, 7.41, 38.66], [0.38, 7.38, 38.66], [2.06, 9.59, 38.66], [0.39, 9.6, 36.37], [3.72, 9.57, 36.37], [5.49, 7.4, 36.37], [3.82, 7.41, 34.07], [0.38, 7.38, 34.07], [2.06, 9.59, 34.07], [0.39, 9.6, 31.78], [3.72, 9.57, 31.78], [5.49, 7.4, 31.78], [3.8, 7.28, 29.44], [0.38, 7.35, 29.4], [2.02, 9.59, 29.35], [0.21, 9.91, 27.04], [4.15, 9.5, 27.47], [5.45, 7.05, 27.19]], "largest_force_eV_per_A": 0.062}, "run_times": ["structure search with the learned potential PET-MAD and D3 (216 atoms): 500 s on 16 vCPUs (AMD EPYC).", "r²SCAN+rVV10 potentials and edges of a bulk crystal in our DFT code, 2 runs (3 to 12 atoms): 4 to 6 s each on 16 vCPUs (AMD EPYC).", "HSE06 band edges of a bulk crystal in our DFT code, 2 runs (3 to 12 atoms): 6 to 7 s each on 16 vCPUs (AMD EPYC).", "r²SCAN+rVV10 relaxation of a slab in our DFT code, 3 runs (72 to 216 atoms): 50 to 938 s each on 16 vCPUs (AMD EPYC).", "r²SCAN+rVV10 single point of a slab in our DFT code, 3 runs (72 to 216 atoms): 23 to 220 s each on 16 vCPUs (AMD EPYC)."]}